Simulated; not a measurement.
{"formula": "KAcTe2O8", "space_group": "C2/m", "property": "orbital make-up of the electronic states", "method": {"name": "r²SCAN, with Löwdin's projections of the states", "program": "our DFT code", "known_error": "In our tests on 61 crystals, our DFT code and VASP agreed within 0.05 eV on a centre and 1 point on a share nine times in ten, but another choice of orbitals often changes a share by 10 to 60% of itself, and typically moves a centre by 0.1 eV, or by 0.3 for an early metal's d and 0.7 for a metal's p."}, "notes": ["Our DFT code projects the states on free atoms' orbitals, made orthogonal by Löwdin's method, and our own script averages over energy, so counts and shares are approximate.", "A shell's centre is the mean energy of the middle 80% of its filled states, over all its element's atoms, and its marks are the means around their 10% and 90% points. Its count includes its share of the bonds, so a formally empty shell has one too.", "What a shell has below the lowest energy that is counted, as in the 2s bands of N, O and F, is left out, so its count can be short.", "Energies are from the valence-band top, and states are counted down to −12 eV, or −17 for K 3p and Te 5s. A shell may have gaps between its marks, so its centre is a mean and needn't be a level. Weight in a distant band can pull a mark far out, and the centre too.", "The shares of the highest filled and the lowest empty state are means over any states that are degenerate with them. Those within 0.3 eV can differ, since a flatter band nearby can outweigh that state.", "The rest of the states lies in shells that aren't named, such as most elements' outer s, or in no orbital, as between the atoms. Most metals' empty p shells aren't projected on, so their neighbours' counts and shares take in part of that weight.", "The d shell of Ac is wide enough to take in part of the neighbours' states, so its weight in the filled states can be too high.", "The f shell of Ac is empty in the free atom, so its count is mixed in from other states, and its weight in the filled states depends much on the projection.", "These states are calculated without spin–orbit coupling, which would split Te 5p.", "The remaining notes are on the crystal's structure and ground state.", "The gap in r²SCAN is typically 20 to 30% too narrow, by our tests."], "values": {"filled_shells": {"K 3p": {"electrons_per_atom": 6.0, "centre_eV": -11.33, "lower_mark_eV": -11.5, "upper_mark_eV": -11.3}, "Ac 6d": {"electrons_per_atom": 1.0, "centre_eV": -2.66, "lower_mark_eV": -6.0, "upper_mark_eV": -0.9}, "Ac 5f": {"electrons_per_atom": 0.4, "centre_eV": -1.99, "lower_mark_eV": -5.8, "upper_mark_eV": -0.5}, "Te 5s": {"electrons_per_atom": 0.7, "centre_eV": -9.25, "lower_mark_eV": -11.0, "upper_mark_eV": -7.2}, "Te 5p": {"electrons_per_atom": 1.3, "centre_eV": -5.11, "lower_mark_eV": -7.2, "upper_mark_eV": -3.1}, "O 2p": {"electrons_per_atom": 4.9, "centre_eV": -2.16, "lower_mark_eV": -5.9, "upper_mark_eV": -0.6}}, "shares_within_0.3_eV_of_the_valence_band_top_percent": {"O 2p": 97, "Ac 5f": 1, "the rest": 2}, "shares_within_0.3_eV_of_the_conduction_band_bottom_percent": {"O 2p": 40, "Te 5s": 26, "Ac 6d": 2, "Te 5p": 2, "Ac 5f": 1, "the rest": 29}, "shares_of_the_highest_filled_state_percent": {"O 2p": 98, "the rest": 2}, "shares_of_the_lowest_empty_state_percent": {"O 2p": 36, "Te 5s": 25, "Ac 6d": 2, "Te 5p": 2, "the rest": 35}}, "structure": {"cell": {"a": 10.788, "b": 11.033, "c": 7.623, "beta": 125.43}, "sites": [["K", "4i", 0.1858, 0, 0.5316], ["Ac", "4g", 0, 0.2118, 0], ["Te", "4h", 0, 0.3455, 0.5], ["Te", "4i", 0.2904, 0, 0.0602], ["O", "4i", 0.0795, 0, 0.9018], ["O", "4i", 0.4823, 0, 0.6533], ["O", "8j", 0.0554, 0.2442, 0.3676], ["O", "8j", 0.1776, 0.3763, 0.0706], ["O", "8j", 0.2106, 0.379, 0.7381]], "relaxed_in": "r²SCAN", "starting_structure": "a guess, made by putting other elements into another crystal's structure, and relaxing or resizing it with learned potentials"}, "ground_state": {"method": "r²SCAN", "program": "our DFT code", "energy_above_hull_meV_per_atom": 0, "magnetic_order": "none"}, "notes_on_the_results": {"notes": ["The highest energy at which K 3p holds most of the states is −11.24 eV, and the next band begins 1.05 eV above that."]}, "run_times": {"this_property": ["Our DFT code, r²SCAN single point with density of states (24 atoms, 4×4×4 k-mesh, 576-point k-mesh for the density of states): 1.9 min on 16 vCPUs (Intel Xeon)."]}}